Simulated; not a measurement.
{"property": "segregation of a dopant, solute or vacancy to a planar fault", "host": "W", "host_structure": "bcc", "fault": "top of the slip by 1/2[1 1 -1] on (1 1 2)", "guest": "Ca on a site of W", "series": ["Guests on sites of W at the top of the slip by 1/2[1 1 -1] on (1 1 2) in bcc W"], "definition": "A segregation energy is that of the cell with the guest at a site, less that with it at the reference, 11.1 Å from the fault's middle. A negative one means that the fault binds the guest. The crystal has slipped by 0.43 of the vector, where its energy is highest, so a negative one lowers the barrier to slip.", "method": "r²SCAN, with plane waves and PAW, in a fixed periodic cell of 102 sites, in which the faults lie 22 Å apart and the guest 9.0 Å from its images. The learned potential PET-MAD, which knows no charge, relaxed 15 starts, with the guest or its neighbours pushed off each site. r²SCAN relaxed every atom, from each ideal site, keeping each start's symmetry, with each atomic plane's centre held sideways. The plane waves faded out smoothly about a cutoff of 330 eV, with Gaussian smearing of 0.2 eV, and energies are taken to zero width. It was relaxed on 4×4×1 k-points, and its energy is on 7×7×2. The DFT code's search for lower electronic states ran on each final structure, on the coarser mesh, and included magnetic ones. PBEsol and RPBE repeated the main sites as single points on r²SCAN's structures, at 330 and 330 eV. The structures were scaled by 0.995 for PBEsol and 1.009 for RPBE, which brings the pure host to that functional's own volume. There is no spin–orbit coupling, and no vibration or temperature. Neighbours are listed out to 3.35 Å, or to 1.22 times the nearest one's distance if that is more.", "known_errors": "These segregation energies haven't been checked against measurements. Wider or longer cells, or denser k-meshes, moved the energies of ten substitutional solutes in nonmagnetic elemental metals by 0.005 eV (5%) on average, and at most by 0.02. Larger cells weren't tried in compounds. A search with three times the starts and no symmetry changed one of 13 cases drawn at random, none of them an interstitial, by over 0.01 eV. That was Ni in TiN, by 0.06, which can leave its site in several directions. A metal's expansion is an estimate, corrected by the finer mesh's stress and a guessed stiffness, and can differ by 0.05 Å from its relaxed structure's.", "segregation_energy_on_the_site_nearest_the_fault's_middle_eV": {"r2SCAN": -1.063, "PBEsol": -0.841, "RPBE": -0.893}, "agreement": "The methods agree on the sign. They span 0.222, or 24% of their mean size.", "sites": [{"height_ang": -0.75, "segregation_energy_eV": {"r2SCAN": -1.063, "PBEsol": -0.841, "RPBE": -0.893}, "r2SCAN": {"without_the_guest": {"neighbours_ang": "2 W at 2.713, 5 W at 2.743, 1 W at 2.869, 3 W at 3.168", "bader_charge_e": -0.03}, "neighbours_ang": "1 W at 2.784, 1 W at 2.789, 1 W at 2.854, 2 W at 2.878, 1 W at 2.883, 1 W at 2.957, 1 W at 2.972, 2 W at 3.216, 1 W at 3.267, 1 W at 3.392", "move_off_the_site_ang": 0.12, "bader_charge_e": 1.1, "segregation_on_the_coarser_mesh_eV": -1.128}}, {"height_ang": -2.04, "segregation_energy_eV": {"r2SCAN": -0.297, "PBEsol": -0.172, "RPBE": -0.216}, "r2SCAN": {"without_the_guest": {"neighbours_ang": "1 W at 2.736, 4 W at 2.743, 2 W at 2.747, 1 W at 2.869, 1 W at 3.162, 4 W at 3.169", "bader_charge_e": 0.03}, "neighbours_ang": "1 W at 2.817, 5 W at 2.849, 1 W at 2.863, 1 W at 2.881, 2 W at 3.145, 3 W at 3.229, 1 W at 3.436", "move_off_the_site_ang": 0.1, "bader_charge_e": 1.09, "segregation_on_the_coarser_mesh_eV": -0.354}}, {"height_ang": -3.34, "segregation_energy_eV": {"r2SCAN": 0.116}, "r2SCAN": {"without_the_guest": {"neighbours_ang": "1 W at 2.732, 2 W at 2.738, 5 W at 2.745, 1 W at 3.158, 2 W at 3.163, 3 W at 3.170", "bader_charge_e": 0.01}, "neighbours_ang": "1 W at 2.801, 4 W at 2.810, 3 W at 2.816, 2 W at 3.177, 4 W at 3.184", "move_off_the_site_ang": 0.01, "bader_charge_e": 1.06, "segregation_on_the_coarser_mesh_eV": 0.058}}, {"height_ang": -9.8, "segregation_energy_eV": {"r2SCAN": -0.001}, "r2SCAN": {"without_the_guest": {"neighbours_ang": "8 W at 2.744, 6 W at 3.169", "bader_charge_e": 0.0}, "neighbours_ang": "3 W at 2.808, 5 W at 2.815, 4 W at 3.179, 2 W at 3.184", "move_off_the_site_ang": 0.0, "bader_charge_e": 1.06, "segregation_on_the_coarser_mesh_eV": -0.012}}, {"height_ang": -11.09, "role": "the reference", "stands_at_eV": 0.0, "r2SCAN": {"without_the_guest": {"neighbours_ang": "8 W at 2.744, 6 W at 3.169", "bader_charge_e": 0.0}, "neighbours_ang": "4 W at 2.810, 4 W at 2.814, 4 W at 3.179, 2 W at 3.185", "move_off_the_site_ang": 0.0, "bader_charge_e": 1.06}}], "relaxation_volume_at_the_reference_from_the_cell's_pressure_r2SCAN_ang3": 5.0, "clean_fault_r2SCAN": {"energy_mJ_per_m2": 2019, "expansion_along_the_normal_ang": 0.19, "volume_for_each_site_ang3": 16.05}, "perfect_crystal_r2SCAN": {"space_group": "Im-3m (229)", "unstrained_cell_to_which_the_indices_refer": {"a_ang": 3.169, "b_ang": 3.169, "c_ang": 3.169, "alpha": 90.0, "beta": 90.0, "gamma": 90.0}, "bulk_modulus_at_fixed_shape_and_sites_GPa": 319}, "structures_r2SCAN": {"about": "The atoms are those nearest the guest, in Å from it, with z along the fault's normal.", "cell_ang": [[0.0, -8.963, 0.0], [8.233, 4.482, 0.0], [0.65, -2.241, 22.181]], "at_a_height_of_-0.75_ang": ["Ca 0.000 0.000 0.000", "W -0.283 2.364 1.444", "W -0.280 -2.370 1.442", "W 0.651 -0.002 2.778", "W -0.935 2.302 -1.450", "W -0.935 -2.305 -1.450", "W 0.920 -0.002 -2.732", "W 2.953 -0.001 -0.145", "W -2.969 -0.004 -0.138", "W 1.843 2.218 -1.424", "W 1.839 -2.222 -1.422", "W -1.837 -0.001 -2.702", "W -2.078 -0.003 2.681", "W 2.462 2.260 1.387", "W 2.465 -2.259 1.388", "W -2.974 -2.242 1.386", "W -2.982 2.237 1.385", "W 3.380 -0.001 2.654", "W 0.021 4.477 -0.176", "W -3.651 2.232 -1.430", "W -3.652 -2.236 -1.432", "W 3.680 -0.003 -2.733", "W -0.001 2.240 -4.010", "W -0.002 -2.243 -4.009", "W -1.187 2.251 4.000", "W -1.187 -2.254 4.001", "W 1.574 2.243 4.001", "W 1.574 -2.247 4.000"], "at_the_reference": ["Ca 0.000 0.000 0.000", "W 2.808 0.000 0.003", "W -2.808 0.000 -0.003", "W 0.925 0.000 -2.655", "W -0.925 0.000 2.655", "W 0.933 2.300 1.327", "W -0.933 -2.300 -1.327", "W 0.933 -2.300 1.327", "W -0.933 2.300 -1.327", "W 1.841 -2.242 -1.301", "W -1.841 2.242 1.301", "W 1.841 2.241 -1.300", "W -1.841 -2.241 1.300", "W 1.837 0.000 2.602", "W -1.837 0.000 -2.602", "W 3.653 -2.239 1.309", "W -3.653 2.239 -1.309", "W 3.652 2.240 1.309", "W -3.652 -2.240 -1.309", "W 0.000 4.482 0.000", "W -3.663 0.000 2.597", "W 3.663 0.000 -2.597", "W -0.002 -2.250 -3.896", "W 0.002 2.250 3.896", "W -0.001 2.250 -3.896", "W 0.001 -2.250 3.896"]}, "run_times": ["r²SCAN relaxation of the perfect crystal, in the DFT code (1 atoms): 11 s on 8 vCPUs (AMD EPYC).", "r²SCAN single points of the perfect crystal, in the DFT code (17 atoms): 306 s on 8 vCPUs (AMD EPYC).", "r²SCAN relaxations and single points along a slip, in the DFT code, 2 runs (17 atoms): 165 to 1,400 s each on 16 vCPUs (AMD EPYC).", "a search of a guest's sites and forms on the learned potential PET-MAD (102 atoms): 27 s on 16 vCPUs (Intel Xeon).", "r²SCAN runs of the wide cell without a guest, in the DFT code, 2 runs (102 atoms): 108 to 457 s each on 16 vCPUs (AMD EPYC).", "r²SCAN relaxation and single point of a guest at one site, in the DFT code, 5 runs (102 atoms): 1,658 to 2,292 s each on 16 vCPUs (Intel Xeon 6975P-C, Intel Xeon Platinum 8488C).", "PBEsol search for the perfect crystal's volume, in the DFT code (1 atoms): 5 s on 8 vCPUs (AMD EPYC).", "PBEsol single points on r²SCAN's structures, in the DFT code, 3 runs (102 atoms): 944 to 1,048 s each on 16 vCPUs (AMD EPYC 9755, Intel Xeon Platinum 8488C).", "RPBE search for the perfect crystal's volume, in the DFT code (1 atoms): 5 s on 8 vCPUs (AMD EPYC).", "RPBE single points on r²SCAN's structures, in the DFT code, 3 runs (102 atoms): 727 to 952 s each on 16 vCPUs (AMD EPYC 9755, Intel Xeon 6975P-C)."]}